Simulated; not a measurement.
{"property": "ideal shear strength", "host": "TaC", "host_structure": "rock-salt", "load": "shear on (0 0 1) along [1 1 0]", "series": ["Ideal strengths of rock-salt TaC", "The ideal strength of rock-salt crystals in shear on (0 0 1) along [1 1 0]"], "definition": "The crystal's (0 0 1) planes, whose normal is z, are sheared evenly towards [1 1 0], which is x, with its atoms and the other five stresses relaxed. The ideal strength is the first peak of the true stress against the engineering strain, along a path that keeps the cell's periodicity and the symmetry that the load leaves. It is an upper bound for a crystal with no defects, and real ones usually fail far below it.", "method": "r²SCAN, PBEsol and RPBE each relaxed the crystal and followed its own path, in VASP 6.6.1 (a patched build), in a cell of 2 atoms with 6,859 k-points and Methfessel–Paxton smearing of 0.2 eV. All values are from plane waves to 600 eV and the PAW datasets Ta_sv_GW and C_GW_new. Stresses were corrected for the basis's Pulay stress. An optimiser of ours relaxed whatever the load's symmetry leaves free, until what was left should change the stress by about 1% or 0.02 GPa, though a point, even the peak, can be some 6% high where the crystal is about to give way. The highest point was then nudged, within that symmetry, and relaxed again more tightly. A fall of under 2% or 0.12 GPa isn't counted as a peak. The peak is the highest calculated point, so its strain can be off by half a step, and its stress can be about 2% low. The runs had no spin, and at the highest stress a start from parallel moments found no lower state. r²SCAN's path was tested near its highest stress, and further back if it was unstable there. The test took the phonons by finite displacements (Phonopy), at the 16 wavevectors of a supercell of 32 atoms with 192 k-points, and long waves in every direction from the elastic constants under that stress. It misses instabilities at other wavevectors, and any that has healed by that strain. Wavevectors are in the conventional cell's reciprocal vectors. There is no spin–orbit coupling, zero-point motion or temperature.", "known_errors": "On the cases calculated so far, the main method missed its check against published measurements, most of them taken from abstracts or at second hand: a crystal's lowest limit in shear differed from the stress at an indenter's first pop-in by 38% (1.9 GPa) at the median of 22 crystals, and was the higher in 12, and the order was right in 83% of the pairs whose measurements differ by over 30%. In a sample of cases, a finer k-mesh with less smearing moved most peaks by under 1%, but several metals' by up to 7%. Where a curve pauses, the mesh can also decide whether that pause counts as the first peak, and so change the value severalfold. Single points in a second code, our DFT code, on the same structures gave most peak stresses within 2%, and all over 1 GPa within 6%. A metal's first slope is less certain than its peak. ", "peak_stress_GPa": {"r2SCAN": 37.1, "PBEsol": 36.6, "RPBE": 33.8}, "agreement": "The methods span 3.3 GPa, or 9% of their mean size.", "strain_at_the_peak_percent": {"r2SCAN": 25.7, "PBEsol": 26.6, "RPBE": 25.7}, "how_the_path_ends": {"r2SCAN, PBEsol and RPBE": "The stress passes through a smooth peak."}, "earlier_instability": "In r²SCAN the path becomes unstable at about 19.3% strain and 33.0 GPa, which is 89% of its highest stress, by a soft phonon at q = (0.5, 0, 0.5). Beyond that the crystal would leave this path. It may fail there, or turn into a less symmetric form that carries more, which wasn't followed.", "peak_stress_over_modulus_under_this_load_r2SCAN": 0.194, "unstrained_crystal": {"space_group": "Fm-3m (225)", "conventional_cell_to_which_the_indices_refer": {"r2SCAN": {"a_ang": 4.462}, "PBEsol": {"a_ang": 4.441}, "RPBE": {"a_ang": 4.496}}, "modulus_under_this_load_from_the_elastic_constants_r2SCAN_GPa": 191, "the_same_from_a_parabola_through_the_path's_first_three_points_r2SCAN_GPa": 190, "structure_r2SCAN": {"cell_ang": [[1.577, 1.577, 2.231], [1.577, -1.577, 2.231], [3.155, 0.0, 0.0]], "atoms_ang": ["Ta 0.000 0.000 0.000", "C 3.155 0.000 2.231"]}}, "path_r2SCAN": {"columns": ["strain_percent", "stress_GPa", "energy_meV_per_atom", "volume_change_percent", "strain_along_z_percent", "the_Ta–C_bond_that_stretches_most_ang"], "rows": ["0.0 | 0.0 | 0.0 | 0.0 | 0.0 | 2.231", "1.4 | 2.68 | 1.3 | 0.0 | 0.0 | 2.231", "3.5 | 6.76 | 8.2 | 0.0 | 0.0 | 2.233", "7.0 | 13.5 | 32.8 | 0.1 | 0.1 | 2.239", "10.5 | 19.7 | 73.3 | 0.1 | 0.3 | 2.25", "14.0 | 25.6 | 128.7 | 0.2 | 0.6 | 2.266", "17.5 | 30.9 | 198.5 | 0.4 | 1.0 | 2.288", "21.0 | 34.9 | 279.9 | 0.7 | 1.8 | 2.318", "24.5 | 37.0 | 369.1 | 1.2 | 2.9 | 2.359", "25.7 | 37.1 | 400.3 | 1.4 | 3.3 | 2.375", "28.0 | 36.6 | 460.3 | 1.9 | 4.3 | 2.41", "31.5 | 33.7 | 546.5 | 3.0 | 6.2 | 2.471"]}, "tests_of_stability_r2SCAN": {"columns": ["strain_percent", "lowest_phonon", "stiffness_of_the_softest_long_wave_GPa"], "rows": ["14.0 | 2.00 THz at q = (0, 0.5, -0.5) | 156.2", "17.5 | 1.30 THz at q = (0.5, 0, 0.5) | 115.8", "21.0 | 1.26i THz at q = (0.5, 0, 0.5) | 75.4", "24.5 | 2.19i THz at q = (0.5, 0, 0.5) | 20.3"]}, "path_PBEsol_strain_percent_and_stress_GPa": "0.0 0.0; 1.4 2.58; 3.5 6.52; 7.0 12.9; 10.5 18.8; 14.0 24.7; 17.5 29.7; 21.0 33.8; 24.5 36.3; 26.6 36.6; 28.0 36.5; 29.8 35.9; 31.5 34.7", "path_RPBE_strain_percent_and_stress_GPa": "0.0 0.0; 1.4 2.45; 3.5 6.16; 7.0 12.2; 10.5 17.9; 14.0 23.4; 17.5 28.1; 21.0 31.7; 24.5 33.7; 25.7 33.8; 28.0 33.3; 31.5 30.8", "at_the_highest_stress_r2SCAN": {"space_group": "C2/m (12)", "stresses_xx_yy_zz_yz_xz_xy_GPa_tension_positive": [0.0, -0.01, 0.02, 0.0, 37.1, 0.0], "bonds_in_the_cell_with_their_lengths_unstrained_and_here_ang": ["2 Ta–C: 2.23 to 2.38", "4 Ta–C: 2.23 to 2.21"], "structure": {"cell_ang": [[2.116, 1.583, 2.305], [2.116, -1.583, 2.305], [3.085, 0.0, 0.0]], "atoms_ang": ["Ta 0.000 0.000 0.000", "C 3.658 0.000 2.305"]}}, "run_times": ["r²SCAN relaxation of the crystal, in VASP (2 atoms): 151 s on 16 vCPUs (AMD EPYC).", "r²SCAN relaxations along the path, in VASP, 2 runs (2 atoms): 1,400 to 1,434 s each on 16 vCPUs (AMD EPYC).", "r²SCAN single point at the peak, and a trial of moments, in VASP (2 atoms): 460 s on 16 vCPUs (AMD EPYC).", "r²SCAN phonons and stiffness of the unstrained crystal, in VASP (32 atoms): 1,119 s on 32 vCPUs (AMD EPYC).", "r²SCAN phonons and stiffness of the strained crystal, in VASP, 4 runs (32 atoms): 3,579 to 4,768 s each on 32 vCPUs (AMD EPYC).", "PBEsol relaxation of the crystal, in VASP (2 atoms): 29 s on 16 vCPUs (AMD EPYC).", "PBEsol relaxations along the path, in VASP (2 atoms): 723 s on 16 vCPUs (AMD EPYC).", "RPBE relaxation of the crystal, in VASP (2 atoms): 34 s on 16 vCPUs (AMD EPYC).", "RPBE relaxations along the path, in VASP (2 atoms): 904 s on 16 vCPUs (Intel Xeon)."]}